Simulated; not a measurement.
{"subject": "Diffusion of Cu along the Σ5 (210)[001] symmetric tilt boundary of Rh (fcc)", "series": ["Solutes and the host's own atoms diffusing along the Σ5 (210)[001] symmetric tilt boundary of Rh (fcc), in which the moving element changes", "Diffusion of Cu along grain boundaries of Rh (fcc), in which the boundary changes", "Diffusion of Cu along the Σ5 (210)[001] symmetric tilt boundary of metals, in which the host changes"], "method": "Plane-wave PAW r²SCAN, at a cutoff of 450 eV, with no spin–orbit coupling, zero-point energy, tunnelling or entropy. The periodic cell has 150 sites and one defect, 8.5 Å from its images. Its size is fixed, as are the atoms at its second boundary, 13.1 Å away. The perfect crystal's cell has 108 sites, and meshes that are about as dense. A learned potential proposed the defect's forms and the hops between them, some of several atoms at once, within about 4.5 Å of the boundary. An optimiser of ours then relaxed on r²SCAN's forces the forms that might be lowest, and the forms and saddles of the lowest routes, aiming at 0.03 eV/Å, on 5 k-points and with a Gaussian smearing of 0.25 eV. Those runs had no spin. It passed by those of the host's hops that the potential, corrected by the case's DFT results, put about 0.3 eV or more under their route's top. Hops in which atoms pass from site to site in a ring round the cell were left out. Each relaxed hop was traced from end to end, in steps that move no atom by more than about 1 Å, so a short one may have no points but its ends and its top. No frequencies were calculated. Each energy is a single point on 25 k-points, with a search for lower electronic states, extrapolated from a smearing of 0.15 eV. There the program solves a few k-points and interpolates to the rest, and the search's trials take a coarser mesh. The other methods are such single points on r²SCAN's deciding structures, on 25 k-points, scaled to their own volume of Rh: PBEsol (360 eV, lengths × 0.9943) and RPBE (360 eV, lengths × 1.0142). Lengths, charges and moments are r²SCAN's. A route is a chain of hops that carries Cu on without end, at least partly along the named direction, and its migration barrier is its highest point over that defect's lowest form. A guest and its vacancy or extra atom travel together, within about half the cell's width, so routes on which they part are left out. Each activation energy counts from the lowest state in its own cell, so where the boundary binds the mover it can have a higher one than the crystal and still carry more. An activation energy adds the cost of forming that defect from the lowest state of Cu in the same cell, with the host's atoms taken from or given to the perfect crystal.", "known_errors": "In random cases without a gap, a second search, twice as hard and on another potential, changed the easiest direction's value by 0.03 eV on average (2% of the mean value), and by over 0.1 eV in 4 of 32, and the other direction's by 0.02 eV on average (1% of the mean value), and by over 0.1 eV in 3 of 32. In tests, mostly of metals' grain boundaries, a new search in a cell of about twice the area changed the easiest direction's value by 0.15 eV on average (8% of the mean value), and by over 0.1 eV in 7 of 12, and the other direction's by 0.13 eV on average (6% of the mean value), and by over 0.1 eV in 3 of 11. One ordered boundary or interface at 0 K isn't a real one, which is more disordered and has many routes.", "lab_check": "This sort missed its lab check, of activation energies in metals. Differences between guests in one metal were off by 0.41 eV, or 148% of their measured size. Differences between metals' self-diffusion were off by 0.50 eV, or 54% of their measured size. Most guests' measurements are of the triple product, which includes segregation, and were compared with the route's top over the guest in the perfect crystal. The median of three of our higher-energy boundaries stood for a polycrystal. Each was taken in its easiest direction, though a real polycrystal needs the harder ones too.", "clean_boundary": {"method": "r²SCAN", "crystal": "fcc", "sigma": 5, "disorientation_deg": 36.87, "energy_J_m2": 1.457, "excess_volume_A": 0.38, "work_of_separation_J_m2": 4.15, "roomiest_hole_radius_A": 2.2, "roomiest_hole_radius_in_the_bulk_A": 1.9, "repeat_in_coincidence_cells": 1, "found_by": "A search of 1,798 trials on interatomic potentials, ranked by the learned PET-MAD, varied the grains' slide, the boundary's number of atoms and its repeat, at the crystal's composition. r²SCAN relaxed the lowest candidates, and this is the lowest of those that ended soundly, or the simplest that ties with it."}, "in_the_perfect_crystal": [{"defect": "Cu on a site", "searched": {"PET-MAD": {"starts": 5, "forms": 1}, "r²SCAN": {"forms": 1}}, "forms": [{"form": "A", "Cu": {"neighbours_A": {"Rh": [2.68, 2.68, 2.68, 2.68, 2.68, 2.68, 2.68, 2.68, 2.68, 2.68, 2.68, 2.68]}, "next_atom_beyond_those_A": 3.79, "Voronoi_volume_A3": 13.6, "from_the_nearest_Rh_site_A": 0.0, "Bader_charge_e": 0.24}, "over_the_lowest_form_eV": {"r²SCAN": 0.0}}], "lowest_form_over_the_lowest_state_of_Cu_here_eV": {"r²SCAN": 0.0, "PBEsol": 0.0, "RPBE": 0.0}}, {"defect": "Cu in place of Rh, with one Rh vacancy", "searched": {"PET-MAD": {"starts": 20, "forms": 4, "paths": 6}, "r²SCAN": {"forms": 4, "paths": 2}}, "forms": [{"form": "A", "Cu": {"neighbours_A": {"Rh": [2.67, 2.67, 2.68, 2.68, 2.68, 2.68, 2.68, 2.68, 2.69, 2.69, 2.7, 2.7]}, "next_atom_beyond_those_A": 3.79, "Voronoi_volume_A3": 13.6, "from_the_nearest_Rh_site_A": 0.01, "Bader_charge_e": 0.23}, "emptiest_Rh_site_before_it_was_emptied": {"neighbours_A": {"Rh": [2.69, 2.69, 2.69, 2.69, 2.69, 2.69, 2.69, 2.69, 2.69, 2.69, 2.69, 2.69]}, "next_atom_beyond_those_A": 3.8, "Voronoi_volume_A3": 13.7}, "nearest_atom_to_that_site_now_A": 2.64, "Cu_to_that_A": 4.65, "over_the_lowest_form_eV": {"r²SCAN": 0.0}}, {"form": "B", "Cu": {"neighbours_A": {"Rh": [2.67, 2.67, 2.68, 2.68, 2.68, 2.68, 2.68, 2.68, 2.68, 2.68, 2.7, 2.72]}, "next_atom_beyond_those_A": 3.79, "Voronoi_volume_A3": 13.7, "from_the_nearest_Rh_site_A": 0.01, "Bader_charge_e": 0.25}, "emptiest_Rh_site_before_it_was_emptied": {"neighbours_A": {"Rh": [2.69, 2.69, 2.69, 2.69, 2.69, 2.69, 2.69, 2.69, 2.69, 2.69, 2.69, 2.69]}, "next_atom_beyond_those_A": 3.8, "Voronoi_volume_A3": 13.7}, "nearest_atom_to_that_site_now_A": 2.64, "Cu_to_that_A": 5.37, "over_the_lowest_form_eV": {"r²SCAN": 0.02}}, {"form": "C", "Cu": {"neighbours_A": {"Rh": [2.64, 2.64, 2.64, 2.64, 2.67, 2.67, 2.7, 2.7, 2.7, 2.7, 2.73]}, "next_atom_beyond_those_A": 3.72, "Voronoi_volume_A3": 14.6, "from_the_nearest_Rh_site_A": 0.05, "Bader_charge_e": 0.23}, "emptiest_Rh_site_before_it_was_emptied": {"neighbours_A": {"Rh": [2.69, 2.69, 2.69, 2.69, 2.69, 2.69, 2.69, 2.69, 2.69, 2.69, 2.69, 2.69]}, "next_atom_beyond_those_A": 3.8, "Voronoi_volume_A3": 13.7}, "nearest_atom_to_that_site_now_A": 2.64, "Cu_to_that_A": 2.64, "over_the_lowest_form_eV": {"r²SCAN": 0.03}}, {"form": "D", "Cu": {"neighbours_A": {"Rh": [2.67, 2.67, 2.67, 2.67, 2.68, 2.68, 2.68, 2.68, 2.69, 2.69, 2.69, 2.69]}, "next_atom_beyond_those_A": 3.78, "Voronoi_volume_A3": 13.6, "from_the_nearest_Rh_site_A": 0.01, "Bader_charge_e": 0.23}, "emptiest_Rh_site_before_it_was_emptied": {"neighbours_A": {"Rh": [2.69, 2.69, 2.69, 2.69, 2.69, 2.69, 2.69, 2.69, 2.69, 2.69, 2.69, 2.69]}, "next_atom_beyond_those_A": 3.8, "Voronoi_volume_A3": 13.7}, "nearest_atom_to_that_site_now_A": 2.64, "Cu_to_that_A": 3.79, "over_the_lowest_form_eV": {"r²SCAN": 0.09}}], "lowest_form_over_the_lowest_state_of_Cu_here_eV": {"r²SCAN": 1.79, "PBEsol": 2.02, "RPBE": 1.67}, "main_hops": [{"hop": 1, "between_forms": ["C", "C"], "atoms_that_move_A": [["Cu", 2.58]], "Cu_at_the_top": {"neighbours_A": {"Rh": [2.41, 2.41, 2.41, 2.42]}, "next_atom_beyond_those_A": 2.93, "Voronoi_volume_A3": 16.9, "Bader_charge_e": 0.28}, "top_over_its_two_ends_eV": {"r²SCAN": [0.89, 0.89]}, "top_over_the_lowest_form_eV": {"r²SCAN": 0.92}}, {"hop": 2, "between_forms": ["C", "C"], "atoms_that_move_A": [["Rh", 2.62]], "Rh_at_the_top": {"neighbours_A": {"Cu": [2.42], "Rh": [2.43, 2.47, 2.5, 2.83, 2.83, 2.99, 2.99]}, "next_atom_beyond_those_A": 3.45, "Voronoi_volume_A3": 17.1, "Bader_charge_e": 0.04}, "top_over_its_two_ends_eV": {"r²SCAN": [1.63, 1.63]}, "top_over_the_lowest_form_eV": {"r²SCAN": 1.65}}], "lowest_route_in_any_direction": {"hops_in_a_repeat": 4, "repeat_A": 2.69, "highest_hop": 2, "migration_barrier_eV": {"r²SCAN": 1.65, "PBEsol": 1.76, "RPBE": 1.54}}}, {"defect": "Cu as an interstitial, or on a site beside an interstitial Rh atom", "not_calculated": "The learned potential put this defect's forms, and any routes that it found, over 1 eV above another's."}], "at_the_boundary": [{"defect": "Cu on a site", "searched": {"PET-MAD": {"starts": 27, "forms": 11}, "r²SCAN": {"forms": 5}}, "forms": [{"form": "A", "Cu": {"height_A": 1.19, "neighbours_A": {"Rh": [2.36, 2.52, 2.56, 2.56, 2.62, 2.62, 2.64, 2.81, 2.83, 2.83]}, "next_atom_beyond_those_A": 3.6, "Voronoi_volume_A3": 14.1, "from_the_nearest_Rh_site_A": 0.08, "Bader_charge_e": 0.19}, "over_the_lowest_form_eV": {"r²SCAN": 0.0}}, {"form": "B", "Cu": {"height_A": 3.68, "neighbours_A": {"Rh": [2.58, 2.65, 2.65, 2.65, 2.66, 2.66, 2.67, 2.68, 2.72, 2.72, 2.75, 2.75]}, "next_atom_beyond_those_A": 3.73, "Voronoi_volume_A3": 13.5, "from_the_nearest_Rh_site_A": 0.03, "Bader_charge_e": 0.23}, "over_the_lowest_form_eV": {"r²SCAN": 0.06}}], "lowest_form_over_the_lowest_state_of_Cu_here_eV": {"r²SCAN": 0.0, "PBEsol": 0.0, "RPBE": 0.0}}, {"defect": "Cu in place of Rh, with one Rh vacancy", "searched": {"PET-MAD": {"starts": 252, "forms": 231, "paths": 516}, "r²SCAN": {"forms": 25, "paths": 14, "further_tops_looked_at": 6}}, "forms": [{"form": "A", "Cu": {"height_A": 1.19, "neighbours_A": {"Rh": [2.36, 2.5, 2.55, 2.55, 2.61, 2.64, 2.65, 2.79, 2.8, 2.83]}, "next_atom_beyond_those_A": 3.57, "Voronoi_volume_A3": 13.9, "from_the_nearest_Rh_site_A": 0.08, "Bader_charge_e": 0.19}, "emptiest_Rh_site_before_it_was_emptied": {"height_A": 1.15, "neighbours_A": {"Rh": [2.37, 2.58, 2.58, 2.6, 2.6, 2.65, 2.65, 2.78, 2.78, 2.85]}, "next_atom_beyond_those_A": 3.63, "Voronoi_volume_A3": 14.3}, "nearest_atom_to_that_site_now_A": 2.08, "Cu_to_that_A": 4.6, "over_the_lowest_form_eV": {"r²SCAN": 0.0}}, {"form": "B", "Cu": {"height_A": 1.27, "neighbours_A": {"Rh": [2.36, 2.51, 2.55, 2.55, 2.62, 2.64, 2.65, 2.74, 2.84, 2.87]}, "next_atom_beyond_those_A": 3.57, "Voronoi_volume_A3": 14.0, "from_the_nearest_Rh_site_A": 0.06, "Bader_charge_e": 0.19}, "emptiest_Rh_site_before_it_was_emptied": {"height_A": 1.22, "neighbours_A": {"Rh": [2.37, 2.59, 2.59, 2.6, 2.61, 2.64, 2.64, 2.79, 2.83, 2.83]}, "next_atom_beyond_those_A": 3.64, "Voronoi_volume_A3": 14.4}, "nearest_atom_to_that_site_now_A": 2.08, "Cu_to_that_A": 4.62, "over_the_lowest_form_eV": {"r²SCAN": 0.0}}, {"form": "C", "Cu": {"height_A": 1.26, "neighbours_A": {"Rh": [2.36, 2.51, 2.55, 2.56, 2.61, 2.62, 2.64, 2.74, 2.85, 2.88]}, "next_atom_beyond_those_A": 3.58, "Voronoi_volume_A3": 14.0, "from_the_nearest_Rh_site_A": 0.08, "Bader_charge_e": 0.2}, "emptiest_Rh_site_before_it_was_emptied": {"height_A": 1.15, "neighbours_A": {"Rh": [2.37, 2.58, 2.58, 2.6, 2.6, 2.65, 2.65, 2.78, 2.78, 2.85]}, "next_atom_beyond_those_A": 3.63, "Voronoi_volume_A3": 14.3}, "nearest_atom_to_that_site_now_A": 2.09, "Cu_to_that_A": 4.51, "over_the_lowest_form_eV": {"r²SCAN": 0.01}}, {"form": "D", "Cu": {"height_A": 1.78, "neighbours_A": {"Rh": [2.61, 2.63, 2.65, 2.67, 2.7, 2.74, 2.76, 2.81, 2.81, 2.81]}, "next_atom_beyond_those_A": 3.49, "Voronoi_volume_A3": 16.4, "from_the_nearest_Rh_site_A": 0.13, "Bader_charge_e": 0.25}, "emptiest_Rh_site_before_it_was_emptied": {"height_A": 1.22, "neighbours_A": {"Rh": [2.37, 2.59, 2.59, 2.6, 2.61, 2.64, 2.64, 2.79, 2.83, 2.83]}, "next_atom_beyond_those_A": 3.64, "Voronoi_volume_A3": 14.4}, "nearest_atom_to_that_site_now_A": 2.09, "Cu_to_that_A": 2.53, "over_the_lowest_form_eV": {"r²SCAN": 0.15}}, {"form": "E", "Cu": {"height_A": 1.78, "neighbours_A": {"Rh": [2.64, 2.64, 2.67, 2.67, 2.72, 2.72, 2.76, 2.79, 2.79, 2.8]}, "next_atom_beyond_those_A": 3.49, "Voronoi_volume_A3": 16.1, "from_the_nearest_Rh_site_A": 0.1, "Bader_charge_e": 0.23}, "emptiest_Rh_site_before_it_was_emptied": {"height_A": 1.22, "neighbours_A": {"Rh": [2.37, 2.59, 2.59, 2.6, 2.61, 2.64, 2.64, 2.79, 2.83, 2.83]}, "next_atom_beyond_those_A": 3.64, "Voronoi_volume_A3": 14.4}, "nearest_atom_to_that_site_now_A": 2.07, "Cu_to_that_A": 2.55, "over_the_lowest_form_eV": {"r²SCAN": 0.18}}, {"form": "F", "Cu": {"height_A": 1.78, "neighbours_A": {"Rh": [2.6, 2.64, 2.67, 2.69, 2.7, 2.72, 2.72, 2.73, 2.74, 2.78, 2.79]}, "next_atom_beyond_those_A": 3.52, "Voronoi_volume_A3": 14.9, "from_the_nearest_Rh_site_A": 0.09, "Bader_charge_e": 0.23}, "emptiest_Rh_site_before_it_was_emptied": {"height_A": 1.15, "neighbours_A": {"Rh": [2.37, 2.58, 2.58, 2.6, 2.6, 2.65, 2.65, 2.78, 2.78, 2.85]}, "next_atom_beyond_those_A": 3.63, "Voronoi_volume_A3": 14.3}, "nearest_atom_to_that_site_now_A": 2.06, "Cu_to_that_A": 3.92, "over_the_lowest_form_eV": {"r²SCAN": 0.23}}, {"form": "G", "Cu": {"height_A": 1.85, "neighbours_A": {"Rh": [2.59, 2.64, 2.65, 2.69, 2.7, 2.72, 2.73, 2.74, 2.74, 2.74, 2.76]}, "next_atom_beyond_those_A": 3.62, "Voronoi_volume_A3": 14.9, "from_the_nearest_Rh_site_A": 0.04, "Bader_charge_e": 0.24}, "emptiest_Rh_site_before_it_was_emptied": {"height_A": 1.22, "neighbours_A": {"Rh": [2.37, 2.59, 2.59, 2.6, 2.61, 2.64, 2.64, 2.79, 2.83, 2.83]}, "next_atom_beyond_those_A": 3.64, "Voronoi_volume_A3": 14.4}, "nearest_atom_to_that_site_now_A": 2.08, "Cu_to_that_A": 4.63, "over_the_lowest_form_eV": {"r²SCAN": 0.25}}, {"form": "H", "Cu": {"height_A": 1.3, "neighbours_A": {"Rh": [2.37, 2.51, 2.51, 2.53, 2.69, 2.69, 2.78, 2.78, 2.98]}, "next_atom_beyond_those_A": 3.48, "Voronoi_volume_A3": 15.7, "from_the_nearest_Rh_site_A": 0.17, "Bader_charge_e": 0.18}, "emptiest_Rh_site_before_it_was_emptied": {"height_A": 1.87, "neighbours_A": {"Rh": [2.61, 2.64, 2.64, 2.7, 2.71, 2.71, 2.73, 2.74, 2.74, 2.76, 2.76]}, "next_atom_beyond_those_A": 3.66, "Voronoi_volume_A3": 15.0}, "nearest_atom_to_that_site_now_A": 2.45, "Cu_to_that_A": 2.45, "over_the_lowest_form_eV": {"r²SCAN": 0.55}}, {"form": "I", "Cu": {"height_A": 1.83, "neighbours_A": {"Rh": [2.61, 2.62, 2.62, 2.69, 2.69, 2.71, 2.76, 2.76, 2.76, 2.76, 2.77]}, "next_atom_beyond_those_A": 3.76, "Voronoi_volume_A3": 15.2, "from_the_nearest_Rh_site_A": 0.06, "Bader_charge_e": 0.23}, "emptiest_Rh_site_before_it_was_emptied": {"height_A": 1.79, "neighbours_A": {"Rh": [2.6, 2.65, 2.65, 2.71, 2.71, 2.71, 2.73, 2.74, 2.74, 2.77, 2.77]}, "next_atom_beyond_those_A": 3.66, "Voronoi_volume_A3": 15.0}, "nearest_atom_to_that_site_now_A": 2.41, "Cu_to_that_A": 3.62, "over_the_lowest_form_eV": {"r²SCAN": 0.77}}], "lowest_form_over_the_lowest_state_of_Cu_here_eV": {"r²SCAN": 1.14, "PBEsol": 1.22, "RPBE": 1.02}, "main_hops": [{"hop": 1, "between_forms": ["H", "E"], "atoms_that_move_A": [["Cu", 2.39]], "Cu_at_the_top": {"height_A": 1.35, "neighbours_A": {"Rh": [2.43, 2.43, 2.51, 2.52, 2.52]}, "next_atom_beyond_those_A": 2.93, "Voronoi_volume_A3": 17.5, "Bader_charge_e": 0.22}, "top_over_its_two_ends_eV": {"r²SCAN": [0.16, 0.53]}, "top_over_the_lowest_form_eV": {"r²SCAN": 0.72}}, {"hop": 2, "between_forms": ["D", "B"], "atoms_that_move_A": [["Cu", 2.5], ["Rh", 2.5]], "Cu_at_the_top": {"height_A": 1.18, "neighbours_A": {"Rh": [2.45, 2.46, 2.51, 2.56, 2.56, 2.75, 2.9, 3.0]}, "next_atom_beyond_those_A": 3.19, "Voronoi_volume_A3": 15.7, "Bader_charge_e": 0.22}, "top_over_its_two_ends_eV": {"r²SCAN": [0.93, 1.08]}, "top_over_the_lowest_form_eV": {"r²SCAN": 1.08}}, {"hop": 3, "between_forms": ["I", "F"], "atoms_that_move_A": [["Rh", 2.58]], "Rh_at_the_top": {"height_A": 1.14, "neighbours_A": {"Rh": [2.41, 2.5, 2.53, 2.61, 2.77, 2.79]}, "next_atom_beyond_those_A": 3.14, "Voronoi_volume_A3": 17.6, "Bader_charge_e": 0.03}, "top_over_its_two_ends_eV": {"r²SCAN": [0.34, 0.89]}, "top_over_the_lowest_form_eV": {"r²SCAN": 1.12}}, {"hop": 4, "between_forms": ["G", "D"], "atoms_that_move_A": [["Rh", 2.6], ["Rh", 2.59]], "Rh_at_the_top": {"height_A": 1.16, "neighbours_A": {"Rh": [2.45, 2.48, 2.49, 2.59, 2.62, 2.72, 2.73]}, "next_atom_beyond_those_A": 3.01, "Voronoi_volume_A3": 15.5, "Bader_charge_e": 0.01}, "top_over_its_two_ends_eV": {"r²SCAN": [0.98, 1.08]}, "top_over_the_lowest_form_eV": {"r²SCAN": 1.23}}], "lowest_route_along_[001]": {"hops_in_a_repeat": 8, "repeat_A": {"[001]": 3.8, "[1-20]": 0.0}, "highest_hop": 3, "migration_barrier_eV": {"r²SCAN": 1.12, "PBEsol": 1.26, "RPBE": 1.0}}, "lowest_route_along_[1-20]": {"hops_in_a_repeat": 10, "repeat_A": {"[001]": 1.9, "[1-20]": 4.25}, "highest_hop": 4, "migration_barrier_eV": {"r²SCAN": 1.23, "PBEsol": 1.35, "RPBE": 1.1}}}, {"defect": "Cu as an interstitial, or on a site beside an interstitial Rh atom", "searched": {"PET-MAD": {"starts": 155, "forms": 23, "paths": 232}, "r²SCAN": {"forms": 3, "paths": 4, "further_tops_looked_at": 5}}, "forms": [{"form": "A", "Cu": {"height_A": 0.05, "neighbours_A": {"Rh": [2.33, 2.33, 2.44, 2.44, 2.45, 2.45, 2.53, 2.68, 2.68]}, "next_atom_beyond_those_A": 3.1, "Voronoi_volume_A3": 12.0, "from_the_nearest_Rh_site_A": 2.09, "Bader_charge_e": 0.14}, "over_the_lowest_form_eV": {"r²SCAN": 0.0}}, {"form": "B", "Cu": {"height_A": 1.31, "neighbours_A": {"Rh": [2.43, 2.44, 2.45, 2.54, 2.57, 2.59, 2.68, 2.79, 2.85, 2.98, 3.13]}, "next_atom_beyond_those_A": 3.54, "Voronoi_volume_A3": 13.8, "from_the_nearest_Rh_site_A": 0.23, "Bader_charge_e": 0.21}, "Rh_atom_farthest_off_a_site": {"height_A": 0.17, "neighbours_A": {"Rh": [2.34, 2.42, 2.48, 2.5, 2.53, 2.55, 2.69, 2.75, 2.94], "Cu": [2.44]}, "next_atom_beyond_those_A": 3.28, "Voronoi_volume_A3": 12.4, "from_the_nearest_Rh_site_A": 2.03}, "Cu_to_that_A": 2.44, "host_atoms_well_off_their_sites": 1, "over_the_lowest_form_eV": {"r²SCAN": 0.65}}, {"form": "C", "Cu": {"height_A": 0.06, "neighbours_A": {"Rh": [2.68, 2.71, 2.75, 2.76, 2.8, 2.81, 2.85, 2.87, 2.88, 2.89, 2.97, 2.98, 3.03]}, "next_atom_beyond_those_A": 3.71, "Voronoi_volume_A3": 16.3, "from_the_nearest_Rh_site_A": 0.09, "Bader_charge_e": 0.25}, "Rh_atom_farthest_off_a_site": {"height_A": 0.07, "neighbours_A": {"Rh": [2.35, 2.36, 2.48, 2.5, 2.51, 2.53, 2.58, 2.7], "Cu": [2.68]}, "next_atom_beyond_those_A": 3.11, "Voronoi_volume_A3": 12.5, "from_the_nearest_Rh_site_A": 2.06}, "Cu_to_that_A": 2.68, "host_atoms_well_off_their_sites": 1, "over_the_lowest_form_eV": {"r²SCAN": 1.0}}], "lowest_form_over_the_lowest_state_of_Cu_here_eV": {"r²SCAN": 0.3, "PBEsol": 0.33, "RPBE": 0.33}, "main_hops": [{"hop": 1, "between_forms": ["A", "B"], "atoms_that_move_A": [["Cu", 2.21], ["Rh", 2.15]], "Cu_at_the_top": {"height_A": 0.68, "neighbours_A": {"Rh": [2.34, 2.36, 2.47, 2.48, 2.55, 2.68, 2.71, 2.85]}, "next_atom_beyond_those_A": 3.05, "Voronoi_volume_A3": 14.0, "Bader_charge_e": 0.19}, "top_over_its_two_ends_eV": {"r²SCAN": [1.2, 0.55]}, "top_over_the_lowest_form_eV": {"r²SCAN": 1.2}}, {"hop": 2, "between_forms": ["B", "B"], "atoms_that_move_A": [["Rh", 2.28], ["Rh", 2.28]], "Rh_at_the_top": {"height_A": 0.36, "neighbours_A": {"Cu": [2.37], "Rh": [2.4, 2.46, 2.47, 2.64, 2.67, 2.74, 2.76]}, "next_atom_beyond_those_A": 3.05, "Voronoi_volume_A3": 14.2, "Bader_charge_e": -0.03}, "top_over_its_two_ends_eV": {"r²SCAN": [0.65, 0.65]}, "top_over_the_lowest_form_eV": {"r²SCAN": 1.29}}, {"hop": 3, "between_forms": ["A", "C"], "atoms_that_move_A": [["Cu", 2.62], ["Rh", 2.59]], "Cu_at_the_top": {"height_A": 0.05, "neighbours_A": {"Rh": [2.35, 2.45, 2.46, 2.5, 2.51, 2.82, 2.85, 3.02, 3.02, 3.04]}, "next_atom_beyond_those_A": 3.41, "Voronoi_volume_A3": 15.1, "Bader_charge_e": 0.23}, "top_over_its_two_ends_eV": {"r²SCAN": [1.78, 0.78]}, "top_over_the_lowest_form_eV": {"r²SCAN": 1.78}}, {"hop": 4, "between_forms": ["A", "C"], "atoms_that_move_A": [["Rh", 2.52], ["Cu", 2.36]], "Cu_at_the_top": {"height_A": 0.06, "neighbours_A": {"Rh": [2.34, 2.41, 2.41, 2.55, 2.55, 2.72, 2.77]}, "next_atom_beyond_those_A": 3.03, "Voronoi_volume_A3": 14.6, "Bader_charge_e": 0.22}, "top_over_its_two_ends_eV": {"r²SCAN": [1.79, 0.79]}, "top_over_the_lowest_form_eV": {"r²SCAN": 1.79}}], "lowest_route_along_[001]": {"hops_in_a_repeat": 3, "repeat_A": {"[001]": 3.8, "[1-20]": 0.0}, "highest_hop": 2, "migration_barrier_eV": {"r²SCAN": 1.29, "PBEsol": 1.43, "RPBE": 1.2}}, "lowest_route_along_[1-20]": {"hops_in_a_repeat": 2, "repeat_A": {"[001]": 1.9, "[1-20]": 4.25}, "highest_hop": 4, "migration_barrier_eV": {"r²SCAN": 1.79, "PBEsol": 1.94, "RPBE": 1.58}}}], "result": {"in the perfect crystal": {"carried_in_r²SCAN_by": "Cu in place of Rh, with one Rh vacancy", "activation_energy_eV": {"r²SCAN": 3.44, "PBEsol": 3.78, "RPBE": 3.21}}, "along [001]": {"carried_in_r²SCAN_by": "Cu as an interstitial, or on a site beside an interstitial Rh atom", "activation_energy_eV": {"r²SCAN": 1.6, "PBEsol": 1.75, "RPBE": 1.53}}, "along [1-20]": {"carried_in_r²SCAN_by": "Cu as an interstitial, or on a site beside an interstitial Rh atom", "activation_energy_eV": {"r²SCAN": 2.09, "PBEsol": 2.27, "RPBE": 1.91}}, "segregation_energy_eV_negative_if_bound": {"r²SCAN": -0.2, "PBEsol": -0.26, "RPBE": -0.19}, "easiest_top_over_the_lowest_state_in_the_perfect_crystal_eV": {"r²SCAN": 1.4, "PBEsol": 1.49, "RPBE": 1.34}, "easiest_direction_less_the_perfect_crystal_eV": {"r²SCAN": -1.84, "PBEsol": -2.03, "RPBE": -1.68}, "agreement": "The methods agree on the sign. In r²SCAN, PBEsol and RPBE the activation energy is lower along the boundary. They span 0.35 eV, or 17% of the largest.", "with_the_segregation_energy_counted": {"about": "That difference plus the segregation energy is the change in the activation energy of the flux of Cu, while it's dilute and in equilibrium with the perfect crystal. A strongly bound one soon fills its sites, and then gains less.", "easiest_direction_less_the_perfect_crystal_eV": {"r²SCAN": -2.04, "PBEsol": -2.29, "RPBE": -1.87}, "agreement": "The methods agree on the sign. In r²SCAN, PBEsol and RPBE that flux has a lower activation energy along the boundary. They span 0.42 eV, or 18% of the largest."}, "log10_rates": {"about": "The common logarithm of (kT/h) exp(−E/kT), per second, with that activation energy as E. The prefactor is assumed, and entropies and correlation are left out, so it may be off by a few powers of ten.", "at_100_C": {"easiest direction": {"r²SCAN": -8.7, "PBEsol": -10.7, "RPBE": -7.8, "spread": 2.9}, "perfect crystal": {"r²SCAN": -33.6, "PBEsol": -38.2, "RPBE": -30.5, "spread": 7.7}}, "at_400_C": {"easiest direction": {"r²SCAN": 1.2, "PBEsol": 0.0, "RPBE": 1.7, "spread": 1.7}, "perfect crystal": {"r²SCAN": -12.6, "PBEsol": -15.2, "RPBE": -10.9, "spread": 4.3}}}}, "structures": {"of": "Cu as an interstitial, or on a site beside an interstitial Rh atom, at the boundary, relaxed in r²SCAN", "cell_A": [[9.5016, -4.2492, 0.0], [0.0, 8.4984, 0.0], [0.0, 0.0, 26.248]], "boundary_at_z_A": 13.12, "symbols": "Rh Rh Rh Rh Rh Rh Rh Rh Rh Rh Rh Rh Rh Rh Rh Rh Rh Rh Rh Rh Rh Rh Rh Rh Rh Rh Rh Rh Rh Rh Rh Rh Rh Rh Rh Rh Rh Rh Rh Rh Rh Rh Rh Rh Rh Rh Rh Rh Rh Rh Rh Rh Rh Rh Rh Rh Rh Rh Rh Rh Rh Rh Rh Rh Rh Rh Rh Rh Rh Rh Rh Rh Rh Rh Rh Rh Rh Rh Rh Rh Rh Rh Rh Rh Rh Rh Rh Rh Rh Rh Rh Rh Rh Rh Rh Rh Rh Rh Rh Rh Rh Rh Rh Rh Rh Rh Rh Rh Rh Rh Rh Rh Rh Rh Rh Rh Rh Rh Rh Rh Rh Rh Rh Rh Rh Rh Rh Rh Rh Rh Rh Rh Rh Rh Rh Rh Rh Rh Rh Rh Rh Rh Rh Rh Rh Rh Rh Rh Rh Rh Cu", "lowest_form_A": [[0.95, 2.61, 1.15], [2.85, 0.88, 1.79], [2.85, 0.83, 24.38], [0.95, 2.54, 25.02], [0.95, 0.02, 26.21], [4.75, 2.61, 1.15], [6.65, 0.88, 1.79], [6.65, 0.83, 24.38], [4.75, 2.54, 25.02], [4.75, 0.02, 26.21], [2.85, 6.86, 1.15], [4.75, 5.13, 1.79], [4.75, 5.08, 24.38], [2.85, 6.79, 25.02], [2.85, 4.27, 26.21], [8.55, 2.61, 1.15], [10.45, 0.88, 1.79], [10.45, 0.83, 24.38], [8.55, 2.54, 25.02], [8.55, 0.02, 26.21], [6.65, 6.86, 1.15], [8.55, 5.13, 1.79], [8.55, 5.08, 24.38], [6.65, 6.79, 25.02], [6.65, 4.27, 26.21], [-0.95, 3.43, 2.68], [0.95, 1.71, 3.57], [2.85, 0.02, 4.37], [-0.95, 2.57, 5.23], [0.95, 0.87, 6.11], [0.95, 3.43, 6.88], [2.85, 1.73, 7.78], [0.96, 0.03, 8.65], [0.94, 2.6, 9.42], [2.85, 0.87, 10.36], [-0.97, 3.42, 11.22], [0.84, 1.68, 11.87], [0.92, 4.24, 13.08], [0.87, 1.62, 14.3], [-0.96, 3.36, 14.94], [2.85, 0.81, 15.82], [0.94, 2.53, 16.74], [-0.94, 4.22, 17.54], [2.85, 1.67, 18.39], [0.95, 3.37, 19.28], [0.95, 0.81, 20.05], [-0.95, 2.51, 20.93], [0.95, 4.21, 21.81], [0.95, 1.65, 22.59], [-0.95, 3.38, 23.48], [2.85, 3.43, 2.69], [4.75, 1.71, 3.57], [6.65, 0.02, 4.37], [2.85, 2.57, 5.23], [4.75, 0.87, 6.11], [4.75, 3.43, 6.88], [6.66, 1.73, 7.77], [4.75, 0.03, 8.65], [4.76, 2.6, 9.42], [6.68, 0.86, 10.3], [2.85, 3.48, 11.02], [4.86, 1.68, 11.87], [4.78, 4.24, 13.08], [4.83, 1.62, 14.3], [2.85, 3.42, 15.16], [6.68, 0.8, 15.86], [4.76, 2.53, 16.74], [2.85, 4.24, 17.59], [6.66, 1.67, 18.4], [4.75, 3.37, 19.28], [4.75, 0.81, 20.05], [2.85, 2.51, 20.94], [4.75, 4.21, 21.81], [4.75, 1.65, 22.59], [2.85, 3.38, 23.48], [0.95, 7.68, 2.68], [2.85, 5.96, 3.56], [4.75, 4.27, 4.36], [0.95, 6.82, 5.23], [2.85, 5.13, 6.08], [2.85, 7.68, 6.9], [4.75, 5.99, 7.77], [2.85, 4.3, 8.58], [2.85, 6.85, 9.45], [4.76, 5.13, 10.31], [0.94, 7.66, 11.24], [2.85, 5.93, 11.89], [2.85, 8.35, 13.11], [2.85, 5.87, 14.28], [0.94, 7.6, 14.93], [4.76, 5.07, 15.85], [2.85, 6.79, 16.72], [0.95, 8.47, 17.52], [4.75, 5.93, 18.4], [2.85, 7.62, 19.27], [2.85, 5.07, 20.08], [0.95, 6.76, 20.94], [2.85, 8.46, 21.8], [2.85, 5.9, 22.6], [0.95, 7.63, 23.48], [6.65, 3.43, 2.68], [8.55, 1.71, 3.57], [10.45, 0.02, 4.36], [6.65, 2.57, 5.23], [8.56, 0.87, 6.1], [8.55, 3.44, 6.9], [10.45, 1.74, 7.77], [8.56, 0.03, 8.62], [8.56, 2.59, 9.44], [10.44, 0.88, 10.31], [6.67, 3.42, 11.22], [8.55, 1.7, 11.89], [8.54, 4.22, 13.09], [8.55, 1.63, 14.28], [6.66, 3.36, 14.94], [10.44, 0.82, 15.85], [8.55, 2.53, 16.72], [6.65, 4.22, 17.54], [10.45, 1.68, 18.4], [8.55, 3.37, 19.27], [8.56, 0.81, 20.06], [6.65, 2.51, 20.93], [8.55, 4.21, 21.8], [8.55, 1.65, 22.6], [6.65, 3.38, 23.48], [4.75, 7.68, 2.68], [6.65, 5.96, 3.57], [8.55, 4.27, 4.37], [4.75, 6.82, 5.23], [6.65, 5.12, 6.1], [6.65, 7.68, 6.9], [8.55, 5.98, 7.77], [6.64, 4.28, 8.62], [6.65, 6.84, 9.44], [8.52, 5.11, 10.3], [4.76, 7.66, 11.24], [6.65, 5.94, 11.9], [6.66, 8.46, 13.09], [6.65, 5.88, 14.28], [4.76, 7.6, 14.93], [8.53, 5.05, 15.86], [6.65, 6.78, 16.72], [4.75, 8.47, 17.52], [8.55, 5.92, 18.4], [6.65, 7.62, 19.27], [6.65, 5.06, 20.06], [4.75, 6.76, 20.94], [6.65, 8.46, 21.8], [6.65, 5.9, 22.6], [4.75, 7.63, 23.48], [2.85, 2.38, 13.07]], "top_of_the_easiest_route_A": [[0.95, 2.61, 1.15], [2.85, 0.88, 1.79], [2.85, 0.83, 24.38], [0.95, 2.54, 25.02], [0.95, 0.02, 26.21], [4.75, 2.61, 1.15], [6.65, 0.88, 1.79], [6.65, 0.83, 24.38], [4.75, 2.54, 25.02], [4.75, 0.02, 26.21], [2.85, 6.86, 1.15], [4.75, 5.13, 1.79], [4.75, 5.08, 24.38], [2.85, 6.79, 25.02], [2.85, 4.27, 26.21], [8.55, 2.61, 1.15], [10.45, 0.88, 1.79], [10.45, 0.83, 24.38], [8.55, 2.54, 25.02], [8.55, 0.02, 26.21], [6.65, 6.86, 1.15], [8.55, 5.13, 1.79], [8.55, 5.08, 24.38], [6.65, 6.79, 25.02], [6.65, 4.27, 26.21], [-0.95, 3.41, 2.68], [0.95, 1.67, 3.56], [2.85, -0.02, 4.37], [-0.95, 2.51, 5.22], [0.95, 0.8, 6.1], [0.95, 3.36, 6.88], [2.85, 1.63, 7.76], [0.95, -0.08, 8.65], [0.95, 2.5, 9.36], [2.9, 0.71, 10.28], [-0.95, 3.26, 11.26], [0.95, 4.41, 13.14], [-0.28, 1.96, 13.49], [-1.03, 3.59, 15.08], [2.84, 0.94, 15.83], [0.95, 2.66, 16.67], [-0.94, 4.35, 17.55], [2.84, 1.77, 18.37], [0.95, 3.46, 19.25], [0.95, 0.89, 20.04], [-0.95, 2.57, 20.92], [0.95, 4.25, 21.79], [0.95, 1.68, 22.59], [-0.95, 3.4, 23.48], [2.85, 3.41, 2.68], [4.75, 1.67, 3.56], [6.65, -0.02, 4.36], [2.85, 2.51, 5.22], [4.75, 0.8, 6.1], [4.75, 3.35, 6.9], [6.65, 1.63, 7.77], [4.77, -0.09, 8.61], [4.74, 2.46, 9.44], [6.64, 0.74, 10.31], [2.84, 3.26, 11.25], [4.74, 1.54, 11.88], [4.77, 4.25, 13.06], [4.8, 1.8, 14.28], [2.93, 3.59, 15.08], [6.63, 0.96, 15.87], [4.76, 2.67, 16.75], [2.84, 4.34, 17.55], [6.66, 1.78, 18.4], [4.75, 3.47, 19.27], [4.75, 0.89, 20.06], [2.85, 2.57, 20.92], [4.75, 4.26, 21.8], [4.75, 1.68, 22.59], [2.85, 3.4, 23.48], [0.95, 7.66, 2.69], [2.85, 5.92, 3.57], [4.75, 4.23, 4.36], [0.95, 6.76, 5.24], [2.85, 5.05, 6.1], [2.85, 7.59, 6.9], [4.75, 5.88, 7.77], [2.86, 4.16, 8.64], [2.86, 6.72, 9.44], [4.76, 4.99, 10.31], [0.95, 7.46, 11.19], [2.87, 5.78, 11.86], [2.99, 8.21, 12.93], [2.86, 6.02, 14.27], [0.95, 7.81, 14.85], [4.77, 5.2, 15.87], [2.84, 6.92, 16.71], [0.95, 8.6, 17.47], [4.74, 6.03, 18.4], [2.85, 7.71, 19.26], [2.85, 5.14, 20.07], [0.95, 6.83, 20.94], [2.85, 8.51, 21.8], [2.85, 5.94, 22.6], [0.95, 7.65, 23.49], [6.65, 3.41, 2.69], [8.55, 1.67, 3.57], [10.45, -0.02, 4.36], [6.65, 2.51, 5.23], [8.55, 0.8, 6.1], [8.55, 3.35, 6.9], [10.45, 1.63, 7.78], [8.54, -0.09, 8.64], [8.54, 2.47, 9.44], [10.45, 0.71, 10.33], [6.61, 3.27, 11.19], [8.53, 1.53, 11.86], [8.41, 3.96, 12.93], [8.54, 1.78, 14.28], [6.65, 3.49, 14.93], [10.45, 0.96, 15.84], [8.56, 2.67, 16.71], [6.66, 4.34, 17.53], [10.45, 1.78, 18.4], [8.56, 3.46, 19.26], [8.56, 0.9, 20.07], [6.65, 2.58, 20.94], [8.55, 4.26, 21.8], [8.55, 1.68, 22.6], [6.65, 3.4, 23.49], [4.75, 7.66, 2.69], [6.65, 5.92, 3.56], [8.55, 4.23, 4.37], [4.75, 6.76, 5.23], [6.65, 5.04, 6.1], [6.65, 7.6, 6.9], [8.55, 5.88, 7.76], [6.63, 4.16, 8.61], [6.66, 6.71, 9.44], [8.5, 4.96, 10.28], [4.79, 7.52, 11.19], [6.66, 5.79, 11.88], [6.63, 8.49, 13.06], [6.6, 6.05, 14.28], [4.75, 7.74, 14.93], [8.56, 5.19, 15.83], [6.64, 6.92, 16.75], [4.74, 8.59, 17.53], [8.56, 6.02, 18.37], [6.65, 7.72, 19.27], [6.65, 5.14, 20.06], [4.75, 6.82, 20.94], [6.65, 8.51, 21.8], [6.65, 5.94, 22.59], [4.75, 7.65, 23.49], [2.18, 1.96, 13.49], [0.95, 1.43, 11.54]]}, "run_times": ["search for forms and paths on the learned potential PET-MAD, 22 runs (107 to 151 atoms): 1 to 1,201 s each on 8 vCPUs (AMD EPYC, AMD EPYC 9755, Intel Xeon).", "search for forms and paths on the learned potential PET-MAD, 3 runs (149 to 151 atoms): 38 to 2,689 s each on 16 vCPUs (AMD EPYC, AMD EPYC 9755, Intel Xeon).", "r²SCAN relaxations of forms, paths and saddles in the DFT code, 47 runs (149 to 151 atoms): 64 to 2,157 s each on 16 vCPUs (AMD EPYC, Intel Xeon).", "r²SCAN single point, with a search for lower electronic states, in the DFT code, 18 runs (107 to 151 atoms): 35 to 78 s each on one H100.", "PBEsol stresses of the perfect crystal, for its lattice, in the DFT code (1 atoms): 6 s on 16 vCPUs (AMD EPYC).", "PBEsol single point, with a search for lower electronic states, in the DFT code, 6 runs (149 to 151 atoms): 30 to 36 s each on one H100.", "RPBE stresses of the perfect crystal, for its lattice, in the DFT code (1 atoms): 5 s on 16 vCPUs (AMD EPYC).", "RPBE single point, with a search for lower electronic states, in the DFT code, 3 runs (149 to 150 atoms): 27 to 29 s each on one H100.", "r²SCAN relaxations of forms, paths and saddles in the DFT code, 8 runs (149 atoms): 16 to 33 s each on one H100.", "force constants on the learned potential PET-MAD, from which DFT's optimiser starts, 7 runs (149 atoms): 48 to 81 s each on 8 vCPUs (AMD EPYC 9755).", "r²SCAN single point, with a search for lower electronic states, in the DFT code, 11 runs (149 atoms): 1,165 to 4,636 s each on 16 vCPUs (AMD EPYC, AMD EPYC 9755, Intel Xeon, Intel Xeon Platinum 8259CL).", "PBEsol single point, with a search for lower electronic states, in the DFT code, 5 runs (149 to 151 atoms): 475 to 1,049 s each on 16 vCPUs (AMD EPYC, Intel Xeon).", "RPBE single point, with a search for lower electronic states, in the DFT code, 8 runs (149 to 151 atoms): 489 to 1,633 s each on 16 vCPUs (AMD EPYC, Intel Xeon).", "r²SCAN single point, with a search for lower electronic states, in the DFT code, 2 runs (108 to 150 atoms): 39 to 61 s each on one H200.", "PBEsol single point, with a search for lower electronic states, in the DFT code (150 atoms): 33 s on one H200.", "RPBE single point, with a search for lower electronic states, in the DFT code (150 atoms): 27 s on one H200.", "r²SCAN relaxations of forms, paths and saddles in the DFT code, 6 runs (107 to 108 atoms): 240 to 725 s each on 8 vCPUs (AMD EPYC, Intel Xeon).", "PBEsol single point, with a search for lower electronic states, in the DFT code, 5 runs (107 to 108 atoms): 139 to 588 s each on 8 vCPUs (AMD EPYC, AMD EPYC 9755, Intel Xeon).", "RPBE single point, with a search for lower electronic states, in the DFT code, 5 runs (107 to 108 atoms): 259 to 729 s each on 8 vCPUs (AMD EPYC, AMD EPYC 9755, Intel Xeon)."]}